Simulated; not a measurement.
{"material": "P-43m Cu₃TaS₄(110) on Pbcn CaNb₂O₆(010)", "family": "junctions of semiconductors and insulators", "design": {"substrate": "CaNb2O6", "film": "Cu3TaS4", "fit": 1}, "method": "One abrupt interface between two stoichiometric slabs in vacuum, at 0 K, with the film strained to the substrate. Indices are on the axes of each space group's standard setting. Each crystal was relaxed beforehand in r²SCAN+rVV10 in VASP. The learned potential PET-MAD ranked its faces and endings, and with D3 chose the arrangement, and but for magnetic metals and some other magnets set the film's thinning and inner displacements and each slab's far face, which DFT holds as they are. r²SCAN+rVV10 in our DFT code (PAW, 480 eV, dipole correction) relaxed up to 6 Å on each side of the interface, and the same atoms of each slab alone, for up to three pairs of endings. The values are those of the pair with the highest work of separation less the cost of its two cuts, which is the potential's less what the bare slabs gain in DFT. That pair's bare film is then compared, by its shape, with a table, made once beforehand, of the substrates that this library's calculations relaxed for the same cut of its face. Here the most like of them lies clearly above the lowest in a cell that tiles this one, of those with no more paired anions. So the film is also started from that lowest slab, strained to fit, and relaxed and run in the same way as the search's. It ends 0.14 J/m² lower, so the work of separation, the film's bare levels and the dipole are that film's. The field that carries the film's band edges to the interface in the joined cell is still fitted with the search's own film. Band edges are those of the unstrained bulk crystals in HSE06, plus any spin–orbit shift, lined up by the atoms' potentials in each slab's middle, and followed to the interface along any field there. The spin–orbit shifts of CaNb₂O₆ and Cu₃TaS₄ are from r²SCAN in VASP.", "check_against_measurements": {"summary": "The valence offsets were compared with published measurements on 103 pairs, whatever face was measured, and the conduction offsets on 40, many of them derived from measured gaps. They were 0.91 and 0.93 eV off (root mean square). Half of the valence offsets were within 0.38 eV, but 19 missed by over 1 eV, and the worst by 3.9 eV. Sorted afterwards, those with a face that is said to be made neutral by a partly filled plane, or with a warning of a field, did no better than predicting no change, and those with a gap of over 6 eV were about 1.2 eV off. The work and the dipole are unchecked. About a fifth of the library was added after this comparison: most of its magnets, ordered alloys and semimetals, every crystal of over 24 atoms, and those with Pr, Nd or a noble gas.", "properties": {"valence offset": {"bar": "missed, with a mean error in a change of 0.92 eV, against a bar of 0.35 and 1.76 for predicting no change", "least_change_taken_as_resolved": "0.95 eV"}, "conduction offset": {"bar": "missed, with a mean error in a change of 0.70 eV, against a bar of 0.35 and 1.42 for predicting no change", "least_change_taken_as_resolved": "0.95 eV"}}}, "warnings": ["Only those faces of CaNb₂O₆ that have small cells were tried, so it may have one of lower energy.", "Nothing tests how far the two crystals would react in time, or whether this interface could be grown. Other faces, endings or oxygen contents can give very different values."], "caution": "Some of these results are doubtful; see the notes after them.", "substrate": {"formula": "CaNb2O6", "space_group": "Pbcn", "lattice_lengths_A": [14.981, 5.737, 5.206], "face": "(010)", "cells_in_the_ending": 1, "outer_planes_before_relaxing": "O₄, Nb₂O₂ at 0.5 Å, Ca₂ at 1.0 Å, Nb₂O₂ at 1.5 Å", "on_the_relaxed_bare_face": "each element's outermost atom lies at a depth of 0.0 Å for O, 1.0 Å for Ca and 1.0 Å for Nb", "hse06_gap_eV": 5.28, "r2scan_rvv10_gap_without_spin_orbit_coupling_eV": 4.18, "spin_orbit_coupling_included": true, "bare_ionisation_energy_eV": 8.64, "bare_electron_affinity_eV": 3.35}, "film": {"formula": "Cu3TaS4", "space_group": "P-43m", "lattice_lengths_A": [5.448, 5.448, 5.448], "face": "(110)", "cells_in_the_ending": 1, "outer_planes_before_relaxing": "CuS, CuTaS₂ at 1.9 Å (the cut goes through a plane of Cu₂S₂, and leaves it partly filled, with CuS)", "on_the_relaxed_bare_face": "each element's outermost atom lies at a depth of 0.0 Å for S, 1.8 Å for Ta and 1.8 Å for Cu", "note": "The lattice lengths are the unstrained crystal's, and the bare levels the strained film's.", "hse06_gap_eV": 2.85, "r2scan_rvv10_gap_without_spin_orbit_coupling_eV": 2.06, "spin_orbit_coupling_included": true, "bare_ionisation_energy_eV": 7.89, "bare_electron_affinity_eV": 5.04}, "fit": "2 cells of Cu₃TaS₄(110) on 1 of CaNb₂O₆(010), with [001] along [001], in 78.0 Å² and 206 atoms; the film is strained by −2.8% and −4.4% in the plane and +2.6% along its normal", "values": {"valence_offset_eV": 3.14, "conduction_offset_eV": 0.7, "work_of_separation_J_per_m2": 0.63, "shortest_distance_across_A": 1.91, "interface_dipole_eV": 2.39, "alignment": "staggered (type II), with the lower conduction edge in CaNb₂O₆ and the higher valence edge in Cu₃TaS₄"}, "standard_errors": {}, "definitions": {"valence_offset_eV": "The film's valence edge less the substrate's.", "conduction_offset_eV": "The film's conduction edge less the substrate's.", "work_of_separation_J_per_m2": "The energy to part the interface into two relaxed slabs, with the film still strained.", "shortest_distance_across_A": "The shortest distance between an atom of the substrate and one of the film.", "interface_dipole_eV": "How far joining raises the film's levels against the substrate's, from where a common vacuum level puts them."}, "search": ["the learned potential PET-MAD, with D3's dispersion, relaxed 32 placings, and has a work of separation of 0.84 J/m² for this one, against its own bare slabs", "CaNb₂O₆ ends, before relaxing and in one cell of its face, in O₄, Nb₂O₂ at 0.5 Å, Ca₂ at 1.0 Å, Nb₂O₂ at 1.5 Å", "Cu₃TaS₄ ends, before relaxing and in one cell of its face, in CuS, CuTaS₂ at 1.9 Å (the cut goes through a plane of Cu₂S₂, and leaves it partly filled, with CuS)"], "other_endings": [], "bonding": "shortest distance across 1.91 Å (Cu–O, the film's atom first); contacts within 1.17 times their covalent radii and 0.7 Å of both atoms' shortest: Cu–O 3.8 per nm² at 1.91–2.10 Å, S–Nb 1.3 per nm² at 2.69 Å, S–Ca 2.6 per nm² at 2.87–3.21 Å", "structure": {"cell_A": [[5.206, 0.0, 0.0], [0.0, 14.981, 0.0], [0.0, 0.0, 53.76]], "symbols": "O O O O O O Nb Nb Ca Ca Nb Nb O O O O O O O O O O O O Nb Nb Ca Ca Nb Nb O O O O O O O O O O O O Nb Nb Ca Ca Nb Nb O O O O O O O O O O O O Nb Nb Ca Ca Nb Nb O O O O O O O O O O O O Nb Nb Ca Ca Nb Nb O O O O O O O O O O O O Nb Nb Ca Ca Nb Nb O O O O O O O O O O O O Nb Nb Ca Ca Nb Nb O O O O O O Cu S Cu Ta S S S Cu Cu S Cu Ta S S S Cu Cu S Cu Ta S S S Cu Cu S Cu Ta S S S Cu Cu S Cu Ta S S S Cu Cu S Cu Ta S S S Cu Cu S Cu Ta S S S Cu Cu S Cu Ta S S S Cu Cu S Cu Ta S S S Cu Cu S Cu Ta S S S Cu", "substrate_atoms": 126, "positions_from_the_learned_potential_A": [[2.27, 13.39, 6.67], [0.32, 1.59, 6.67], [3.01, 8.97, 6.91], [4.8, 6.01, 6.91], [4.85, 11.35, 7.1], [2.95, 3.64, 7.11], [1.14, 12.49, 7.7], [1.45, 2.49, 7.69], [1.3, 7.49, 7.68], [3.9, 14.98, 7.87], [3.77, 10.05, 8.09], [4.03, 4.93, 8.09], [2.17, 11.18, 8.61], [0.43, 3.8, 8.61], [0.38, 13.77, 8.71], [2.22, 1.21, 8.7], [0.05, 9.01, 8.75], [2.56, 5.98, 8.76], [5.18, 6.03, 9.6], [2.63, 8.95, 9.6], [4.76, 1.37, 9.73], [3.04, 13.61, 9.73], [3.14, 3.83, 10.0], [4.67, 11.15, 10.0], [1.46, 5.07, 10.31], [1.15, 9.91, 10.31], [1.3, 14.98, 10.51], [3.9, 7.49, 10.83], [4.15, 2.49, 10.99], [3.66, 12.5, 10.98], [0.61, 3.67, 11.34], [2.0, 11.31, 11.34], [2.09, 6.21, 11.53], [0.51, 8.78, 11.52], [2.68, 1.48, 11.69], [5.13, 13.5, 11.69], [2.54, 13.5, 12.47], [0.06, 1.48, 12.47], [3.09, 8.82, 12.62], [4.72, 6.16, 12.62], [4.56, 11.34, 12.87], [3.25, 3.64, 12.87], [1.04, 12.51, 13.16], [1.56, 2.47, 13.16], [1.3, 7.49, 13.37], [3.9, 0.0, 13.66], [3.64, 9.96, 13.87], [4.16, 5.02, 13.87], [1.96, 11.13, 14.16], [0.65, 3.85, 14.16], [0.49, 13.65, 14.41], [2.11, 1.33, 14.41], [5.15, 8.97, 14.56], [2.66, 6.01, 14.56], [0.06, 6.01, 15.34], [2.54, 8.97, 15.34], [4.72, 1.33, 15.49], [3.09, 13.65, 15.49], [3.25, 3.85, 15.74], [4.56, 11.13, 15.74], [1.56, 5.02, 16.02], [1.04, 9.96, 16.02], [1.3, 0.0, 16.24], [3.9, 7.49, 16.53], [4.16, 2.47, 16.74], [3.64, 12.51, 16.74], [0.65, 3.64, 17.03], [1.96, 11.34, 17.03], [2.11, 6.16, 17.28], [0.49, 8.82, 17.28], [2.66, 1.48, 17.43], [5.15, 13.5, 17.43], [2.54, 13.5, 18.21], [0.06, 1.48, 18.21], [3.09, 8.82, 18.36], [4.72, 6.16, 18.36], [4.56, 11.34, 18.61], [3.25, 3.64, 18.61], [1.04, 12.51, 18.89], [1.56, 2.47, 18.89], [1.3, 7.49, 19.1], [3.9, 0.0, 19.4], [3.64, 9.96, 19.61], [4.16, 5.02, 19.61], [1.96, 11.13, 19.89], [0.65, 3.85, 19.89], [0.49, 13.65, 20.14], [2.11, 1.33, 20.14], [5.15, 8.97, 20.3], [2.66, 6.01, 20.3], [0.05, 6.01, 21.11], [2.56, 8.96, 21.1], [4.74, 1.32, 21.18], [3.13, 13.68, 21.27], [3.23, 3.86, 21.44], [4.59, 11.15, 21.46], [1.55, 5.02, 21.76], [1.06, 9.96, 21.75], [1.28, 14.94, 21.9], [3.89, 7.45, 22.32], [4.12, 2.45, 22.4], [3.72, 12.52, 22.49], [0.57, 3.67, 22.77], [2.03, 11.32, 22.78], [2.08, 6.14, 23.06], [0.49, 8.79, 22.99], [2.57, 1.5, 23.01], [0.01, 13.5, 23.21], [2.63, 13.47, 24.03], [5.13, 1.47, 23.93], [3.13, 8.75, 24.15], [4.64, 6.28, 24.57], [4.69, 11.3, 24.21], [3.2, 3.57, 24.25], [1.15, 12.44, 24.66], [1.53, 2.36, 24.52], [1.27, 7.58, 24.8], [4.01, 14.89, 25.18], [3.83, 9.96, 25.26], [4.3, 4.67, 25.34], [2.32, 11.23, 25.73], [0.72, 3.74, 25.66], [0.39, 13.39, 25.93], [2.04, 1.13, 25.66], [0.2, 9.31, 25.94], [3.39, 4.9, 26.88], [2.34, 3.2, 46.63], [3.49, 1.39, 47.09], [4.72, 1.17, 45.15], [2.12, 1.07, 45.22], [0.83, 3.05, 45.03], [0.78, 14.22, 45.17], [3.39, 1.03, 43.29], [1.98, 14.18, 43.21], [2.12, 2.91, 43.13], [3.42, 12.33, 43.11], [4.72, 12.33, 41.2], [2.13, 12.33, 41.2], [0.82, 14.22, 41.2], [0.81, 2.95, 41.2], [3.42, 12.32, 39.28], [2.07, 2.96, 39.22], [2.07, 14.2, 39.22], [3.42, 1.09, 39.17], [4.72, 1.1, 37.25], [2.13, 1.09, 37.25], [0.82, 2.98, 37.24], [0.81, 14.18, 37.25], [3.42, 1.09, 35.33], [2.07, 14.2, 35.27], [2.07, 2.96, 35.27], [3.42, 12.33, 35.22], [4.72, 12.33, 33.3], [2.13, 12.33, 33.3], [0.82, 14.22, 33.29], [0.81, 2.95, 33.3], [3.4, 12.3, 31.38], [2.22, 2.89, 31.44], [2.14, 14.25, 31.35], [3.6, 1.08, 31.35], [5.09, 1.19, 29.65], [2.48, 1.15, 29.31], [1.19, 3.08, 29.42], [1.13, 14.29, 29.31], [4.03, 1.46, 27.64], [2.81, 3.39, 27.87], [2.34, 10.69, 46.63], [3.49, 8.88, 47.09], [4.72, 8.66, 45.15], [2.12, 8.57, 45.22], [0.83, 10.54, 45.03], [0.78, 6.72, 45.17], [3.39, 8.52, 43.29], [1.98, 6.69, 43.21], [2.12, 10.4, 43.13], [3.42, 4.84, 43.11], [4.72, 4.84, 41.2], [2.13, 4.84, 41.2], [0.82, 6.73, 41.2], [0.81, 10.44, 41.2], [3.42, 4.83, 39.28], [2.07, 10.45, 39.22], [2.07, 6.7, 39.22], [3.42, 8.58, 39.17], [4.72, 8.59, 37.25], [2.13, 8.58, 37.25], [0.82, 10.47, 37.24], [0.81, 6.69, 37.25], [3.42, 8.58, 35.33], [2.07, 6.71, 35.27], [2.07, 10.45, 35.27], [3.42, 4.84, 35.22], [4.72, 4.84, 33.3], [2.13, 4.84, 33.3], [0.82, 6.73, 33.29], [0.81, 10.44, 33.3], [3.43, 4.88, 31.4], [1.92, 10.51, 31.2], [1.96, 6.68, 31.3], [3.21, 8.6, 31.15], [4.46, 8.51, 29.25], [1.85, 8.49, 29.29], [0.58, 10.43, 29.23], [0.56, 6.63, 29.47], [3.09, 8.33, 27.34], [1.6, 10.09, 27.21]], "relaxed_positions_A": [[2.27, 13.39, 6.67], [0.32, 1.59, 6.67], [3.01, 8.97, 6.91], [4.8, 6.01, 6.91], [4.85, 11.35, 7.1], [2.95, 3.64, 7.11], [1.14, 12.49, 7.7], [1.45, 2.49, 7.69], [1.3, 7.49, 7.68], [3.9, 14.98, 7.87], [3.77, 10.05, 8.09], [4.03, 4.93, 8.09], [2.17, 11.18, 8.61], [0.43, 3.8, 8.61], [0.38, 13.77, 8.71], [2.22, 1.21, 8.7], [0.05, 9.01, 8.75], [2.56, 5.98, 8.76], [5.18, 6.03, 9.6], [2.63, 8.95, 9.6], [4.76, 1.37, 9.73], [3.04, 13.61, 9.73], [3.14, 3.83, 10.0], [4.67, 11.15, 10.0], [1.46, 5.07, 10.31], [1.15, 9.91, 10.31], [1.3, 14.98, 10.51], [3.9, 7.49, 10.83], [4.15, 2.49, 10.99], [3.66, 12.5, 10.98], [0.61, 3.67, 11.34], [2.0, 11.31, 11.34], [2.09, 6.21, 11.53], [0.51, 8.78, 11.52], [2.68, 1.48, 11.69], [5.13, 13.5, 11.69], [2.54, 13.5, 12.47], [0.06, 1.48, 12.47], [3.09, 8.82, 12.62], [4.72, 6.16, 12.62], [4.56, 11.34, 12.87], [3.25, 3.64, 12.87], [1.04, 12.51, 13.16], [1.56, 2.47, 13.16], [1.3, 7.49, 13.37], [3.9, 0.0, 13.66], [3.64, 9.96, 13.87], [4.16, 5.02, 13.87], [1.96, 11.13, 14.16], [0.65, 3.85, 14.16], [0.49, 13.65, 14.41], [2.11, 1.33, 14.41], [5.15, 8.97, 14.56], [2.66, 6.01, 14.56], [0.06, 6.01, 15.34], [2.54, 8.97, 15.34], [4.72, 1.33, 15.49], [3.09, 13.65, 15.49], [3.25, 3.85, 15.74], [4.56, 11.13, 15.74], [1.56, 5.02, 16.02], [1.04, 9.96, 16.02], [1.3, 0.0, 16.24], [3.9, 7.49, 16.53], [4.16, 2.47, 16.74], [3.64, 12.51, 16.74], [0.65, 3.64, 17.03], [1.96, 11.34, 17.03], [2.11, 6.16, 17.28], [0.49, 8.82, 17.28], [2.66, 1.48, 17.43], [5.15, 13.5, 17.43], [2.54, 13.5, 18.21], [0.06, 1.48, 18.21], [3.09, 8.82, 18.36], [4.72, 6.16, 18.36], [4.56, 11.34, 18.61], [3.25, 3.64, 18.61], [1.04, 12.51, 18.89], [1.56, 2.47, 18.89], [1.3, 7.49, 19.1], [3.9, 0.0, 19.4], [3.64, 9.96, 19.61], [4.16, 5.02, 19.61], [1.96, 11.13, 19.89], [0.65, 3.85, 19.89], [0.49, 13.65, 20.14], [2.11, 1.33, 20.14], [5.15, 8.97, 20.3], [2.66, 6.01, 20.3], [0.05, 6.01, 21.1], [2.56, 8.97, 21.09], [4.73, 1.31, 21.18], [3.13, 13.67, 21.26], [3.22, 3.86, 21.44], [4.6, 11.14, 21.46], [1.55, 5.0, 21.77], [1.05, 9.97, 21.77], [1.28, 14.93, 21.92], [3.9, 7.45, 22.32], [4.1, 2.43, 22.42], [3.72, 12.53, 22.51], [0.55, 3.67, 22.76], [2.03, 11.31, 22.78], [2.09, 6.13, 23.06], [0.5, 8.78, 23.0], [2.52, 1.52, 22.98], [0.02, 13.49, 23.19], [2.64, 13.48, 24.02], [5.09, 1.47, 23.93], [3.12, 8.75, 24.14], [4.64, 6.26, 24.54], [4.69, 11.3, 24.23], [3.17, 3.57, 24.27], [1.15, 12.42, 24.67], [1.5, 2.37, 24.54], [1.3, 7.54, 24.84], [4.0, 14.89, 25.24], [3.85, 9.93, 25.27], [4.25, 4.68, 25.37], [2.32, 11.23, 25.72], [0.67, 3.73, 25.67], [0.41, 13.4, 25.93], [2.01, 1.09, 25.62], [0.23, 9.29, 25.9], [3.3, 5.01, 26.85], [2.4, 3.24, 46.63], [3.55, 1.43, 47.1], [4.78, 1.21, 45.15], [2.18, 1.11, 45.22], [0.88, 3.09, 45.03], [0.83, 14.25, 45.18], [3.45, 1.07, 43.29], [2.04, 14.22, 43.21], [2.17, 2.95, 43.13], [3.47, 12.37, 43.11], [4.78, 12.37, 41.2], [2.19, 12.36, 41.2], [0.88, 14.26, 41.2], [0.87, 2.99, 41.2], [3.48, 12.36, 39.28], [2.13, 3.0, 39.23], [2.13, 14.23, 39.22], [3.48, 1.13, 39.17], [4.78, 1.13, 37.25], [2.19, 1.13, 37.25], [0.88, 3.02, 37.25], [0.87, 14.22, 37.25], [3.48, 1.13, 35.33], [2.13, 14.24, 35.28], [2.13, 3.0, 35.27], [3.48, 12.37, 35.22], [4.78, 12.37, 33.3], [2.19, 12.36, 33.3], [0.88, 14.26, 33.29], [0.87, 2.99, 33.3], [3.46, 12.33, 31.37], [2.29, 2.92, 31.43], [2.19, 14.28, 31.32], [3.65, 1.1, 31.33], [5.1, 1.24, 29.57], [2.5, 1.19, 29.3], [1.22, 3.14, 29.43], [1.15, 14.32, 29.29], [4.0, 1.56, 27.59], [2.79, 3.46, 27.86], [2.4, 10.73, 46.63], [3.55, 8.92, 47.1], [4.78, 8.7, 45.15], [2.18, 8.6, 45.22], [0.88, 10.58, 45.03], [0.83, 6.76, 45.18], [3.45, 8.56, 43.29], [2.04, 6.72, 43.21], [2.17, 10.44, 43.13], [3.47, 4.88, 43.11], [4.78, 4.88, 41.2], [2.19, 4.87, 41.2], [0.88, 6.77, 41.2], [0.87, 10.48, 41.2], [3.48, 4.87, 39.28], [2.13, 10.49, 39.23], [2.13, 6.74, 39.22], [3.48, 8.62, 39.17], [4.78, 8.62, 37.25], [2.19, 8.62, 37.25], [0.88, 10.51, 37.25], [0.87, 6.73, 37.25], [3.48, 8.62, 35.33], [2.13, 6.75, 35.28], [2.13, 10.49, 35.27], [3.48, 4.88, 35.22], [4.78, 4.88, 33.3], [2.19, 4.87, 33.3], [0.88, 6.77, 33.29], [0.87, 10.48, 33.3], [3.5, 4.91, 31.4], [2.01, 10.53, 31.22], [2.02, 6.7, 31.29], [3.26, 8.62, 31.16], [4.5, 8.54, 29.24], [1.89, 8.53, 29.3], [0.62, 10.48, 29.26], [0.61, 6.66, 29.43], [3.11, 8.4, 27.34], [1.56, 10.21, 27.24]], "largest_force_eV_per_A": 0.058}, "notes_on_the_results": {"warnings": ["In the slab of Cu₃TaS₄, the elements' potentials have shifted from the bulk's by amounts that differ by 0.34 eV, and their mean places its edges.", "Alone, the slab of Cu₃TaS₄ has states deep in its gap, as a face that isn't fully reconstructed does. Its bare levels, the dipole and the work may therefore be far from a real surface's, and so may the line-up where the crystals hardly bond.", "The joined cell has rearranged, moving an atom of O in CaNb₂O₆ by 1.4 Å, and another search could end elsewhere.", "Alone, the slab of Cu₃TaS₄ has rearranged, moving an atom of Cu by 3.7 Å. Its bare levels are that slab's, and the work is measured against it.", "The joined cell is the search's own, and wasn't started again from the lower bare film, so it may not be the lowest. A lower one would have a higher work, and could have another line-up and dipole.", "The comparison with measurements had each search's own bare slabs and joined cell, so it doesn't test a work that is found this way."]}, "run_times": ["structure search with the learned potential PET-MAD and D3 (206 atoms): 660 s on 16 vCPUs (AMD EPYC).", "r²SCAN+rVV10 potentials and edges of a bulk crystal in our DFT code, 2 runs (8 to 36 atoms): 9 to 12 s each on 16 vCPUs (AMD EPYC).", "HSE06 band edges of a bulk crystal in our DFT code (36 atoms): 21 s on 60 vCPUs (AMD EPYC).", "HSE06 band edges of a bulk crystal in our DFT code (8 atoms): 15 s on 16 vCPUs (AMD EPYC).", "r²SCAN+rVV10 relaxation of a slab in our DFT code, 3 runs (80 to 206 atoms): 139 to 1,481 s each on 16 vCPUs (AMD EPYC).", "r²SCAN+rVV10 single point of a slab in our DFT code, 3 runs (80 to 206 atoms): 65 to 395 s each on 16 vCPUs (AMD EPYC, Intel Xeon).", "r²SCAN+rVV10 relaxation of the film that starts from the table's slab in our DFT code (80 atoms): 224 s on 16 vCPUs (Intel Xeon).", "r²SCAN+rVV10 single point of the film that starts from the table's slab in our DFT code (80 atoms): 68 s on 16 vCPUs (Intel Xeon).", "HSE06 band edges of CaNb₂O₆, at listed points and over the zone, in our DFT code (36 atoms): 36 s on 16 vCPUs (AMD EPYC).", "HSE06 band edges of Cu₃TaS₄, at listed points and over the zone, in our DFT code (8 atoms): 20 s on 16 vCPUs (AMD EPYC)."]}